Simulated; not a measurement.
{"material": "P2₁3 CoSi(111) on R-3m La₂GeI₂(0001)", "family": "metals on semiconductors and insulators", "design": {"substrate": "La2GeI2", "film": "CoSi", "fit": 1}, "method": "One abrupt interface between two stoichiometric slabs in vacuum, at 0 K, with the film strained to the substrate. Indices are on the axes of each space group's standard setting. Each crystal was relaxed beforehand in r²SCAN+rVV10 in VASP. The learned potential PET-MAD ranked its faces and endings, and with D3 chose the arrangement, and but for magnetic metals and some other magnets set the film's thinning and inner displacements and each slab's far face, which DFT holds as they are. r²SCAN+rVV10 in our DFT code (PAW, 480 eV, dipole correction) relaxed up to 6 Å on each side of the interface, and the same atoms of each slab alone, for up to three pairs of endings. The values are those of the pair with the highest work of separation less the cost of its two cuts, which is the potential's less what the bare slabs gain in DFT. Band edges are those of the unstrained bulk crystals in HSE06, plus any spin–orbit shift from r²SCAN in VASP, lined up by the atoms' potentials in each slab's middle, and followed to the interface along any field there.", "check_against_measurements": {"summary": "The barriers were compared with published measurements on 249 pairs, whatever face was measured and with a pair's two barriers related by its measured gap, and were 0.45 eV off for electrons and 0.53 for holes (root mean square), with the largest misses on wide gaps. Their differences between two substrates under one metal beat predicting none, though for electrons only narrowly without the gaps of over 5 eV, but those between two metals on one substrate didn't: they were 0.44 eV off against 0.38, though 70% of those measured at 0.2 eV or more had the right sign. The works were compared with those of 62 pairs, mostly from liquid drops on ceramics or glass and then raised by 28% (the median by which the solid metals' calculated surface energies exceed their liquids' measured surface tensions), and were 0.76 J/m² too high on average, most of all on nitrides, SiC and diamond, and their differences were worse than predicting none (1.04 against 0.54 J/m²). The dipole is unchecked. Where two metals' barriers were calculated to differ by 0.65 eV or more, the measured difference was typically a third of that, so a ranking of metals is the calculation's, and may not hold in real contacts. The 25 electron barriers that were calculated at 0.6 eV or less, with 1.5 eV or more for holes, were 0.5 eV too low on average. About a fifth of the library was added after this comparison: most of its magnets, ordered alloys and semimetals, every crystal of over 24 atoms, and those with Pr, Nd or a noble gas. Eleven electron barriers with those metals, seven of them Cr's, were then 0.77 eV off, or 0.43 without Cr on BN, which was 2.2 eV too low. Three more were stopped unfinished.", "properties": {"electron barrier": {"bar": "missed, with an error in a change of substrate of 0.63 eV, against a bar of 0.40 and 1.31 for predicting no change", "least_change_taken_as_resolved": "0.65 eV"}, "hole barrier": {"bar": "missed, with an error in a change of substrate of 0.80 eV, against a bar of 0.40 and 1.71 for predicting no change", "least_change_taken_as_resolved": "0.8 eV"}}, "failed": {"a barrier's change between two metals on one substrate": "an error of 0.44 eV, against a bar of 0.40 and 0.38 for predicting no change", "work of separation": "an error in a change of 1.04 J/m², against a bar of 0.45 and 0.54 for predicting no change"}}, "known_limit": "Against measurements of liquid metals on crystals with a gap, this method's works of separation did worse than predicting no change. They are those of ideal, clean faces, and can be many times the measured ones, above all on diamond, SiC and nitrides. Our DFT code often warns that a k-mesh, which is shifted off Γ, lacks the crystal's symmetry. For 107 bulk crystals with that warning, the HSE06 gaps were within 0.1 eV of VASP's. Its effect on the slabs is untested.", "warnings": ["Nothing tests how far the two crystals would react in time, or whether this interface could be grown. Other faces, endings or oxygen contents can give very different values."], "caution": "Some of these results are doubtful; see the notes after them.", "substrate": {"formula": "La2GeI2", "space_group": "R-3m", "lattice_lengths_A": [4.477, 4.477, 32.445], "face": "(0001)", "cells_in_the_ending": 1, "outer_planes_before_relaxing": "I, La at 2.1 Å", "on_the_relaxed_bare_face": "each element's outermost atom lies at a depth of 0.0 Å for I, 2.1 Å for La and 3.8 Å for Ge", "hse06_gap_eV": 0.64, "r2scan_rvv10_gap_without_spin_orbit_coupling_eV": 0.61, "spin_orbit_coupling_included": true, "bare_ionisation_energy_eV": 5.1, "bare_electron_affinity_eV": 4.47}, "film": {"formula": "CoSi", "space_group": "P2_13", "lattice_lengths_A": [4.376, 4.376, 4.376], "face": "(111)", "cells_in_the_ending": 1, "outer_planes_before_relaxing": "Co₃, Si₃ at 0.8 Å, CoSi at 1.6 Å, Co₃ at 2.5 Å", "on_the_relaxed_bare_face": "each element's outermost atom lies at a depth of 0.0 Å for Co and 0.5 Å for Si", "note": "The lattice lengths are the unstrained crystal's, and the bare levels the strained film's.", "bare_work_function_eV": 5.03}, "fit": "4 cells of CoSi(111) on 7 of La₂GeI₂(0001), with [01-1] along [41-50], in 121.5 Å² and 265 atoms; the film is strained by −4.3% and −4.3% in the plane and +3.7% along its normal", "values": {"electron_barrier_eV": -0.06, "hole_barrier_eV": 0.69, "work_of_separation_J_per_m2": 0.57, "shortest_distance_across_A": 2.64, "interface_dipole_eV": 0.62}, "standard_errors": {"electron_barrier_eV": 0.2, "hole_barrier_eV": 0.2, "interface_dipole_eV": 0.2}, "definitions": {"electron_barrier_eV": "The substrate's conduction edge less the Fermi level.", "hole_barrier_eV": "The Fermi level less the substrate's valence edge.", "work_of_separation_J_per_m2": "The energy to part the interface into two relaxed slabs, with the film still strained.", "shortest_distance_across_A": "The shortest distance between an atom of the substrate and one of the film.", "interface_dipole_eV": "How far joining raises the film's levels against the substrate's, from where a common vacuum level puts them.", "standard_errors": "Rough allowances for tied endings, a field in a slab, charge in r²SCAN's bands or a semimetal's gap on the k-mesh. They aren't statistical, and leave out the method's own error."}, "search": ["the learned potential PET-MAD, with D3's dispersion, relaxed 64 placings of 2 pairs of endings, and has a work of separation of 0.68 J/m² for this one", "La₂GeI₂ ends, before relaxing and in one cell of its face, in I, La at 2.1 Å", "CoSi ends, before relaxing and in one cell of its face, in Co₃, Si₃ at 0.8 Å, CoSi at 1.6 Å, Co₃ at 2.5 Å", "CoSi is chiral, and the search may have laid it in either hand"], "other_endings": ["in the same DFT with CoSi ending in Si, Co₃ at 0.8 Å, Si₃ at 1.6 Å, CoSi at 2.4 Å, which ranks 0.13 J/m² behind: electron barrier 0.25 eV, hole barrier 0.39 eV, dipole +0.44 eV and work of separation 0.25 J/m², with a bare work function of 5.15 eV for CoSi and Si–I nearest across (its joined cell's furthest atom, of Si, moved 0.19 Å)"], "bonding": "shortest distance across 2.64 Å (Co–I, the film's atom first); contacts within 1.17 times their covalent radii and 0.7 Å of both atoms' shortest: Co–I 7.4 per nm² at 2.64–2.73 Å", "structure": {"cell_A": [[-2.239, 11.632, 0.0], [-8.954, -7.755, 0.0], [0.0, 0.0, 57.6]], "symbols": "I La Ge La I I La Ge La I I La Ge La I I La Ge La I I La Ge La I I La Ge La I I La Ge La I I La Ge La I I La Ge La I I La Ge La I I La Ge La I I La Ge La I I La Ge La I I La Ge La I I La Ge La I I La Ge La I I La Ge La I I La Ge La I I La Ge La I I La Ge La I I La Ge La I Si Co Si Si Si Co Co Co Si Co Si Si Si Co Co Co Si Co Si Si Si Co Co Co Si Co Si Si Si Co Co Co Si Co Si Si Si Co Co Co Si Co Si Si Si Co Co Co Si Co Si Si Si Co Co Co Si Co Si Si Si Co Co Co Si Co Si Si Si Co Co Co Si Co Si Si Si Co Co Co Si Co Si Si Si Co Co Co Si Co Si Si Si Co Co Co Si Co Si Si Si Co Co Co Si Co Si Si Si Co Co Co Si Co Si Si Si Co Co Co Si Co Si Si Si Co Co Co Si Co Si Si Si Co Co Co Si Co Si Si Si Co Co Co Si Co Si Si Si Co Co Co Si Co Si Si Si Co Co Co", "substrate_atoms": 105, "positions_from_the_learned_potential_A": [[-4.48, 0.01, 6.95], [-4.48, -2.58, 9.03], [-6.72, -1.29, 10.7], [-4.48, -0.0, 12.39], [-4.48, -2.58, 14.45], [-6.72, -1.29, 17.79], [-6.72, -3.88, 19.85], [-4.48, -2.58, 21.53], [-6.72, -1.29, 23.2], [-6.72, -3.88, 25.27], [-4.48, -2.58, 28.61], [-6.72, -1.29, 30.67], [-6.72, -3.83, 32.38], [-4.46, -2.59, 34.02], [-6.72, -1.29, 36.35], [-6.72, 3.88, 6.95], [-6.72, 1.29, 9.03], [-8.96, 2.59, 10.7], [-6.72, 3.88, 12.39], [-6.72, 1.29, 14.45], [-8.95, 2.58, 17.79], [-8.95, 0.0, 19.85], [-6.72, 1.29, 21.53], [-8.95, 2.58, 23.2], [-8.95, 0.0, 25.27], [-6.72, 1.29, 28.61], [-8.95, 2.58, 30.67], [-8.92, -0.02, 32.38], [-6.71, 1.31, 34.02], [-9.0, 2.78, 36.03], [-2.24, 3.88, 6.95], [-2.24, 1.29, 9.03], [-4.48, 2.59, 10.7], [-2.24, 3.88, 12.39], [-2.24, 1.29, 14.45], [-4.48, 2.58, 17.79], [-4.48, 0.0, 19.85], [-2.24, 1.29, 21.53], [-4.48, 2.58, 23.2], [-4.48, 0.0, 25.27], [-2.24, 1.29, 28.61], [-4.48, 2.58, 30.67], [-4.51, -0.02, 32.38], [-2.24, 1.25, 33.91], [-4.34, 2.38, 36.11], [-4.48, 7.76, 6.95], [-4.48, 5.17, 9.03], [-6.72, 6.47, 10.7], [-4.48, 7.75, 12.39], [-4.48, 5.17, 14.45], [-6.72, 6.46, 17.79], [-6.72, 3.88, 19.85], [-4.48, 5.17, 21.53], [-6.72, 6.46, 23.2], [-6.72, 3.88, 25.27], [-4.48, 5.17, 28.61], [-6.72, 6.46, 30.67], [-6.69, 3.87, 32.39], [-4.48, 5.17, 34.04], [-6.95, 6.45, 36.1], [-6.72, -3.87, 6.95], [-8.96, 5.17, 9.03], [-8.96, -5.17, 10.7], [-6.72, -3.88, 12.39], [-8.95, 5.17, 14.45], [-8.95, -5.17, 17.79], [-11.19, 3.88, 19.85], [-8.95, 5.17, 21.53], [-8.95, -5.17, 23.2], [-11.19, 3.88, 25.27], [-8.95, 5.17, 28.61], [-8.95, -5.17, 30.67], [-0.0, 0.0, 32.28], [-8.99, 5.19, 33.91], [-9.11, -5.31, 36.03], [-8.96, 0.01, 6.95], [-8.96, -2.58, 9.03], [-2.24, 6.47, 10.7], [-8.95, -0.0, 12.39], [-8.95, -2.58, 14.45], [-2.24, 6.46, 17.79], [-2.24, 3.88, 19.85], [-8.95, -2.58, 21.53], [-2.24, 6.46, 23.2], [-2.24, 3.88, 25.27], [-8.95, -2.58, 28.61], [-2.24, 6.46, 30.67], [-2.25, 3.9, 32.38], [-8.97, -2.59, 34.02], [-2.13, 6.67, 36.1], [-8.96, -7.75, 6.95], [-2.24, 9.05, 9.03], [-2.24, -1.29, 10.7], [-0.0, -0.0, 12.39], [-2.24, 9.05, 14.45], [-2.24, -1.29, 17.79], [-4.48, 7.75, 19.85], [-2.24, 9.05, 21.53], [-2.24, -1.29, 23.2], [-4.48, 7.75, 25.27], [-2.24, 9.05, 28.61], [-2.24, -1.29, 30.67], [-4.5, 7.73, 32.39], [-2.2, 9.07, 33.91], [-2.04, -1.35, 36.03], [-8.96, 1.3, 50.65], [-3.36, 8.41, 50.19], [-2.41, 6.51, 49.73], [-2.19, 10.18, 49.73], [-5.48, 8.53, 49.73], [-7.63, 0.73, 48.81], [-9.13, 2.74, 48.81], [-10.12, 0.43, 48.81], [-3.36, 8.41, 48.01], [-1.12, 5.82, 47.71], [-10.28, 1.98, 47.03], [-8.88, -0.19, 47.03], [-7.71, 2.1, 47.03], [-2.03, 7.79, 46.22], [-3.49, 9.87, 46.22], [-4.56, 7.56, 46.22], [-1.12, 5.82, 45.4], [-8.96, 1.3, 45.17], [-4.68, 9.09, 44.43], [-3.29, 6.93, 44.43], [-2.11, 9.21, 44.43], [-9.86, 3.26, 43.62], [-10.21, -0.46, 43.64], [-6.81, 1.1, 43.63], [-8.96, 1.3, 42.8], [-3.36, 8.42, 42.57], [-2.43, 6.51, 41.83], [-2.18, 10.16, 41.8], [-5.47, 8.57, 41.82], [-7.63, 0.68, 41.05], [-9.1, 2.75, 41.01], [-10.16, 0.46, 41.02], [-3.35, 8.43, 40.25], [-0.0, 0.01, 39.96], [-10.31, 1.99, 39.12], [-8.94, -0.18, 39.15], [-7.67, 2.05, 39.18], [-2.08, 7.76, 38.52], [-3.55, 9.85, 38.5], [-4.55, 7.57, 38.65], [-3.37, -0.64, 50.65], [-6.72, -1.29, 50.19], [-5.77, -3.19, 49.73], [-5.55, 0.49, 49.73], [-8.84, -1.16, 49.73], [-2.03, -1.21, 48.81], [-3.53, 0.8, 48.81], [-4.52, -1.51, 48.81], [-6.72, -1.29, 48.01], [-4.48, -3.87, 47.71], [-4.68, 0.04, 47.03], [-3.28, -2.12, 47.03], [-2.11, 0.17, 47.03], [-5.38, -1.91, 46.22], [-6.85, 0.18, 46.22], [-7.92, -2.13, 46.22], [-4.48, -3.87, 45.4], [-3.36, -0.64, 45.17], [-8.03, -0.61, 44.43], [-6.65, -2.77, 44.43], [-5.47, -0.49, 44.43], [-4.26, 1.32, 43.64], [-4.61, -2.4, 43.63], [-1.2, -0.84, 43.62], [-3.35, -0.64, 42.8], [-6.72, -1.29, 42.57], [-5.8, -3.19, 41.82], [-5.53, 0.46, 41.83], [-8.83, -1.13, 41.83], [-2.04, -1.24, 41.01], [-3.49, 0.82, 41.03], [-4.56, -1.48, 41.05], [-6.72, -1.29, 40.26], [-5.59, 1.93, 40.01], [-4.65, 0.08, 39.15], [-3.36, -2.13, 39.18], [-2.08, 0.18, 39.12], [-5.42, -1.89, 38.55], [-6.85, 0.14, 38.55], [-7.89, -2.12, 38.55], [-7.84, -4.52, 50.65], [-2.24, 2.59, 50.19], [-1.29, 0.69, 49.73], [-1.07, 4.37, 49.73], [-4.37, 2.71, 49.73], [-6.51, -5.09, 48.81], [-8.01, -3.08, 48.81], [-9.0, -5.39, 48.81], [-2.24, 2.59, 48.01], [-0.0, 0.01, 47.71], [-9.16, -3.84, 47.03], [-7.76, -6.0, 47.03], [-6.59, -3.71, 47.03], [-0.91, 1.97, 46.22], [-2.37, 4.05, 46.22], [-3.44, 1.74, 46.22], [-0.0, 0.01, 45.4], [-7.84, -4.52, 45.17], [-3.56, 3.27, 44.43], [-2.17, 1.11, 44.43], [-0.99, 3.39, 44.43], [-8.74, -2.55, 43.63], [-9.09, -6.28, 43.62], [-5.69, -4.72, 43.64], [-7.84, -4.53, 42.8], [-2.23, 2.59, 42.57], [-1.31, 0.69, 41.8], [-1.04, 4.34, 41.82], [-4.34, 2.73, 41.83], [-6.51, -5.14, 41.02], [-7.96, -3.06, 41.05], [-9.02, -5.36, 41.01], [-2.22, 2.57, 40.25], [-10.07, -1.92, 40.01], [-9.13, -3.78, 39.17], [-7.77, -6.04, 39.12], [-6.56, -3.76, 39.15], [-0.89, 2.03, 38.5], [-2.36, 4.04, 38.65], [-3.44, 1.8, 38.53], [-4.49, 5.18, 50.65], [-7.84, 4.53, 50.19], [-6.89, 2.63, 49.73], [-6.67, 6.31, 49.73], [-9.96, 4.65, 49.73], [-3.15, 4.6, 48.81], [-4.65, 6.61, 48.81], [-5.64, 4.31, 48.81], [-7.84, 4.53, 48.01], [-5.6, 1.94, 47.71], [-5.8, 5.85, 47.03], [-4.4, 3.69, 47.03], [-3.23, 5.98, 47.03], [-6.5, 3.91, 46.22], [-7.97, 5.99, 46.22], [-9.04, 3.68, 46.22], [-5.6, 1.94, 45.4], [-4.48, 5.18, 45.17], [-9.15, 5.21, 44.43], [-7.77, 3.05, 44.43], [-6.59, 5.33, 44.43], [-5.38, 7.14, 43.64], [-5.73, 3.41, 43.64], [-2.32, 4.97, 43.64], [-4.48, 5.18, 42.84], [-7.85, 4.52, 42.57], [-6.92, 2.62, 41.82], [-6.66, 6.28, 41.83], [-9.95, 4.67, 41.8], [-3.14, 4.56, 41.1], [-4.62, 6.64, 41.1], [-5.68, 4.32, 41.1], [-7.86, 4.52, 40.25], [-4.49, -3.87, 40.01], [-5.77, 5.87, 39.25], [-4.44, 3.7, 39.25], [-3.22, 5.95, 39.25], [-6.52, 3.91, 38.65], [-7.92, 5.96, 38.52], [-9.0, 3.64, 38.5]], "relaxed_positions_A": [[-4.48, 0.01, 6.95], [-4.48, -2.58, 9.03], [-6.72, -1.29, 10.7], [-4.48, 0.0, 12.39], [-4.48, -2.58, 14.45], [-6.72, -1.29, 17.79], [-6.72, -3.88, 19.85], [-4.48, -2.58, 21.53], [-6.72, -1.29, 23.2], [-6.72, -3.88, 25.27], [-4.48, -2.58, 28.61], [-6.72, -1.29, 30.67], [-6.72, -3.84, 32.36], [-4.46, -2.59, 34.0], [-6.72, -1.29, 36.36], [-6.72, 3.88, 6.95], [-6.72, 1.29, 9.03], [-8.96, 2.59, 10.7], [-6.72, 3.88, 12.39], [-6.72, 1.29, 14.45], [-8.95, 2.58, 17.79], [-8.95, 0.0, 19.85], [-6.72, 1.29, 21.53], [-8.95, 2.58, 23.2], [-8.95, 0.0, 25.27], [-6.72, 1.29, 28.61], [-8.95, 2.58, 30.67], [-8.92, -0.02, 32.36], [-6.72, 1.31, 34.0], [-8.97, 2.77, 36.01], [-2.24, 3.88, 6.95], [-2.24, 1.29, 9.03], [-4.48, 2.59, 10.7], [-2.24, 3.88, 12.39], [-2.24, 1.29, 14.45], [-4.48, 2.58, 17.79], [-4.48, 0.0, 19.85], [-2.24, 1.29, 21.53], [-4.48, 2.58, 23.2], [-4.48, 0.0, 25.27], [-2.24, 1.29, 28.61], [-4.48, 2.58, 30.67], [-4.51, -0.02, 32.36], [-2.25, 1.25, 33.92], [-4.39, 2.44, 36.07], [-4.48, 7.76, 6.95], [-4.48, 5.17, 9.03], [-6.72, 6.47, 10.7], [-4.48, 7.75, 12.39], [-4.48, 5.17, 14.45], [-6.72, 6.46, 17.79], [-6.72, 3.88, 19.85], [-4.48, 5.17, 21.53], [-6.72, 6.46, 23.2], [-6.72, 3.88, 25.27], [-4.48, 5.17, 28.61], [-6.72, 6.46, 30.67], [-6.7, 3.87, 32.37], [-4.48, 5.17, 34.04], [-6.89, 6.46, 36.07], [-6.72, -3.87, 6.95], [-8.96, 5.17, 9.03], [-8.96, -5.17, 10.7], [-6.72, -3.88, 12.39], [-8.95, 5.17, 14.45], [-8.95, -5.17, 17.79], [-11.19, 3.88, 19.85], [-8.95, 5.17, 21.53], [-8.95, -5.17, 23.2], [-11.19, 3.88, 25.27], [-8.95, 5.17, 28.61], [-8.95, -5.17, 30.67], [-0.0, -0.0, 32.28], [-8.99, 5.2, 33.92], [-9.12, -5.27, 36.02], [-8.96, 0.01, 6.95], [-8.96, -2.58, 9.03], [-2.24, 6.47, 10.7], [-8.95, 0.0, 12.39], [-8.95, -2.58, 14.45], [-2.24, 6.46, 17.79], [-2.24, 3.88, 19.85], [-8.95, -2.58, 21.53], [-2.24, 6.46, 23.2], [-2.24, 3.88, 25.27], [-8.95, -2.58, 28.61], [-2.24, 6.46, 30.67], [-2.24, 3.89, 32.37], [-8.97, -2.6, 34.0], [-2.16, 6.62, 36.07], [-8.96, -7.75, 6.95], [-2.24, 9.05, 9.03], [-2.24, -1.29, 10.7], [0.0, 0.0, 12.39], [-2.24, 9.05, 14.45], [-2.24, -1.29, 17.79], [-4.48, 7.75, 19.85], [-2.24, 9.05, 21.53], [-2.24, -1.29, 23.2], [-4.48, 7.75, 25.27], [-2.24, 9.05, 28.61], [-2.24, -1.29, 30.67], [-4.49, 7.74, 32.37], [-2.19, 9.06, 33.92], [-2.07, -1.38, 36.02], [-8.96, 1.3, 50.72], [-3.36, 8.41, 50.26], [-2.41, 6.51, 49.81], [-2.19, 10.18, 49.81], [-5.49, 8.53, 49.81], [-7.63, 0.73, 48.89], [-9.13, 2.74, 48.89], [-10.12, 0.43, 48.89], [-3.36, 8.41, 48.09], [-1.12, 5.82, 47.79], [-10.28, 1.97, 47.11], [-8.88, -0.19, 47.11], [-7.71, 2.1, 47.11], [-2.03, 7.79, 46.3], [-3.49, 9.87, 46.3], [-4.56, 7.56, 46.3], [-1.12, 5.82, 45.48], [-8.96, 1.3, 45.24], [-4.68, 9.09, 44.51], [-3.29, 6.93, 44.5], [-2.11, 9.21, 44.51], [-9.86, 3.26, 43.67], [-10.2, -0.47, 43.69], [-6.81, 1.1, 43.68], [-8.97, 1.3, 42.85], [-3.36, 8.42, 42.62], [-2.44, 6.52, 41.89], [-2.18, 10.16, 41.85], [-5.46, 8.57, 41.88], [-7.63, 0.69, 41.06], [-9.11, 2.74, 41.02], [-10.15, 0.45, 41.03], [-3.36, 8.43, 40.27], [-0.0, 0.01, 39.98], [-10.32, 1.99, 39.12], [-8.94, -0.18, 39.15], [-7.67, 2.06, 39.19], [-2.08, 7.76, 38.55], [-3.55, 9.86, 38.51], [-4.55, 7.57, 38.65], [-3.37, -0.64, 50.72], [-6.72, -1.29, 50.26], [-5.77, -3.19, 49.81], [-5.55, 0.49, 49.81], [-8.84, -1.16, 49.81], [-2.03, -1.21, 48.89], [-3.53, 0.8, 48.89], [-4.52, -1.51, 48.89], [-6.72, -1.29, 48.09], [-4.48, -3.87, 47.79], [-4.68, 0.04, 47.11], [-3.29, -2.13, 47.11], [-2.11, 0.17, 47.11], [-5.39, -1.91, 46.3], [-6.85, 0.18, 46.3], [-7.92, -2.13, 46.3], [-4.48, -3.87, 45.48], [-3.36, -0.64, 45.24], [-8.04, -0.61, 44.51], [-6.65, -2.77, 44.5], [-5.47, -0.49, 44.51], [-4.26, 1.32, 43.69], [-4.61, -2.4, 43.68], [-1.21, -0.84, 43.67], [-3.35, -0.63, 42.85], [-6.72, -1.29, 42.63], [-5.8, -3.19, 41.88], [-5.53, 0.46, 41.88], [-8.83, -1.13, 41.88], [-2.04, -1.23, 41.02], [-3.5, 0.81, 41.04], [-4.55, -1.48, 41.06], [-6.72, -1.29, 40.31], [-5.6, 1.93, 40.04], [-4.65, 0.09, 39.15], [-3.34, -2.14, 39.19], [-2.08, 0.19, 39.12], [-5.42, -1.89, 38.6], [-6.85, 0.14, 38.6], [-7.89, -2.11, 38.6], [-7.84, -4.52, 50.72], [-2.24, 2.59, 50.26], [-1.29, 0.69, 49.81], [-1.07, 4.37, 49.81], [-4.37, 2.71, 49.81], [-6.51, -5.09, 48.89], [-8.01, -3.08, 48.89], [-9.0, -5.39, 48.89], [-2.24, 2.59, 48.09], [-0.0, 0.01, 47.79], [-9.16, -3.84, 47.11], [-7.76, -6.0, 47.11], [-6.59, -3.71, 47.11], [-0.91, 1.97, 46.3], [-2.37, 4.05, 46.3], [-3.44, 1.74, 46.3], [-0.0, 0.0, 45.48], [-7.84, -4.52, 45.24], [-3.56, 3.27, 44.51], [-2.17, 1.11, 44.5], [-0.99, 3.39, 44.51], [-8.74, -2.56, 43.68], [-9.08, -6.29, 43.67], [-5.69, -4.71, 43.69], [-7.83, -4.53, 42.85], [-2.23, 2.58, 42.62], [-1.32, 0.69, 41.85], [-1.05, 4.33, 41.88], [-4.34, 2.73, 41.89], [-6.51, -5.13, 41.04], [-7.97, -3.07, 41.06], [-9.01, -5.37, 41.02], [-2.22, 2.58, 40.27], [-10.06, -1.93, 40.04], [-9.14, -3.79, 39.19], [-7.76, -6.05, 39.12], [-6.56, -3.77, 39.15], [-0.88, 2.03, 38.51], [-2.37, 4.04, 38.65], [-3.45, 1.8, 38.55], [-4.49, 5.17, 50.72], [-7.84, 4.53, 50.26], [-6.89, 2.63, 49.81], [-6.67, 6.31, 49.81], [-9.96, 4.65, 49.81], [-3.15, 4.6, 48.89], [-4.65, 6.61, 48.89], [-5.64, 4.31, 48.89], [-7.84, 4.53, 48.09], [-5.6, 1.94, 47.79], [-5.8, 5.85, 47.11], [-4.41, 3.69, 47.11], [-3.23, 5.98, 47.11], [-6.5, 3.91, 46.3], [-7.97, 5.99, 46.3], [-9.04, 3.68, 46.3], [-5.6, 1.94, 45.48], [-4.48, 5.18, 45.24], [-9.15, 5.21, 44.51], [-7.77, 3.05, 44.5], [-6.59, 5.33, 44.51], [-5.38, 7.14, 43.69], [-5.73, 3.41, 43.69], [-2.33, 4.98, 43.69], [-4.48, 5.17, 42.89], [-7.85, 4.52, 42.62], [-6.93, 2.63, 41.88], [-6.67, 6.27, 41.89], [-9.94, 4.67, 41.85], [-3.14, 4.57, 41.11], [-4.63, 6.63, 41.11], [-5.67, 4.32, 41.11], [-7.86, 4.52, 40.27], [-4.49, -3.87, 40.04], [-5.78, 5.88, 39.26], [-4.43, 3.69, 39.26], [-3.22, 5.95, 39.26], [-6.52, 3.92, 38.65], [-7.92, 5.97, 38.55], [-9.0, 3.64, 38.51]], "largest_force_eV_per_A": 0.012}, "notes_on_the_results": {"warnings": ["The Fermi level has reached r²SCAN's own conduction band, whose carriers hold it back, so the barriers are less sure. The edges are read just behind the relaxed atoms.", "A negative barrier's size isn't reliable, since the edges were corrected after the charge had settled, and the k-mesh misses the band's extremum. It means that there is little or no barrier, and that the other is about the gap."]}, "run_times": ["structure search with the learned potential PET-MAD and D3 (265 atoms): 402 s on 16 vCPUs (AMD EPYC).", "r²SCAN+rVV10 potentials and edges of a bulk crystal in our DFT code (5 atoms): 5 s on 16 vCPUs (AMD EPYC).", "HSE06 band edges of a bulk crystal in our DFT code (5 atoms): 9 s on 16 vCPUs (AMD EPYC).", "r²SCAN+rVV10 relaxation of a slab in our DFT code (265 atoms): 1,840 s on 60 vCPUs (Intel Xeon).", "r²SCAN+rVV10 single point of a slab in our DFT code (265 atoms): 467 s on 60 vCPUs (Intel Xeon).", "r²SCAN+rVV10 relaxation of a slab in our DFT code, 4 runs (105 to 265 atoms): 284 to 1,919 s each on 16 vCPUs (Intel Xeon).", "r²SCAN+rVV10 single point of a slab in our DFT code, 4 runs (105 to 265 atoms): 74 to 750 s each on 16 vCPUs (AMD EPYC, Intel Xeon).", "r²SCAN+rVV10 relaxation of a slab in our DFT code, with no result as it stopped with an error, 2 runs: 704 to 807 s each on 16 vCPUs (Intel Xeon).", "r²SCAN+rVV10 single point of a slab in our DFT code, with no result as it stopped with an error, 2 runs: 1,316 to 1,872 s each on 16 vCPUs (Intel Xeon)."]}